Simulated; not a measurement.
{"material": "P6₃/mmc Sr(0001) on Pm-3m LaAlO₃(110)", "family": "metals on semiconductors and insulators", "design": {"substrate": "LaAlO3 Pm-3m", "film": "Sr", "fit": 1}, "method": "One abrupt interface between two stoichiometric slabs in vacuum, at 0 K, with the film strained to the substrate. Indices are on the axes of each space group's standard setting. Each crystal was relaxed beforehand in r²SCAN+rVV10 in VASP. The learned potential PET-MAD ranked its faces and endings, and with D3 chose the arrangement, and but for magnetic metals and some other magnets set the film's thinning and inner displacements and each slab's far face, which DFT holds as they are. r²SCAN+rVV10 in our DFT code (PAW, 480 eV, dipole correction) relaxed up to 6 Å on each side of the interface, and the same atoms of each slab alone, for up to three pairs of endings. The values are those of the pair with the highest work of separation less the cost of its two cuts, which is the potential's less what the bare slabs gain in DFT. Band edges are those of the unstrained bulk crystals in HSE06, plus any spin–orbit shift from r²SCAN in VASP, lined up by the atoms' potentials in each slab's middle, and followed to the interface along any field there.", "check_against_measurements": {"summary": "The barriers were compared with published measurements on 249 pairs, whatever face was measured and with a pair's two barriers related by its measured gap, and were 0.45 eV off for electrons and 0.53 for holes (root mean square), with the largest misses on wide gaps. Their differences between two substrates under one metal beat predicting none, though for electrons only narrowly without the gaps of over 5 eV, but those between two metals on one substrate didn't: they were 0.44 eV off against 0.38, though 70% of those measured at 0.2 eV or more had the right sign. The works were compared with those of 62 pairs, mostly from liquid drops on ceramics or glass and then raised by 28% (the median by which the solid metals' calculated surface energies exceed their liquids' measured surface tensions), and were 0.76 J/m² too high on average, most of all on nitrides, SiC and diamond, and their differences were worse than predicting none (1.04 against 0.54 J/m²). The dipole is unchecked. Where two metals' barriers were calculated to differ by 0.65 eV or more, the measured difference was typically a third of that, so a ranking of metals is the calculation's, and may not hold in real contacts. The 25 electron barriers that were calculated at 0.6 eV or less, with 1.5 eV or more for holes, were 0.5 eV too low on average. About a fifth of the library was added after this comparison: most of its magnets, ordered alloys and semimetals, every crystal of over 24 atoms, and those with Pr, Nd or a noble gas. Eleven electron barriers with those metals, seven of them Cr's, were then 0.77 eV off, or 0.43 without Cr on BN, which was 2.2 eV too low. Three more were stopped unfinished.", "properties": {"electron barrier": {"bar": "missed, with an error in a change of substrate of 0.63 eV, against a bar of 0.40 and 1.31 for predicting no change", "least_change_taken_as_resolved": "0.65 eV"}, "hole barrier": {"bar": "missed, with an error in a change of substrate of 0.80 eV, against a bar of 0.40 and 1.71 for predicting no change", "least_change_taken_as_resolved": "0.8 eV"}}, "failed": {"a barrier's change between two metals on one substrate": "an error of 0.44 eV, against a bar of 0.40 and 0.38 for predicting no change", "work of separation": "an error in a change of 1.04 J/m², against a bar of 0.45 and 0.54 for predicting no change"}}, "known_limit": "Against measurements of liquid metals on crystals with a gap, this method's works of separation did worse than predicting no change. They are those of ideal, clean faces, and can be many times the measured ones, above all on diamond, SiC and nitrides.", "warnings": ["Nothing tests how far the two crystals would react in time, or whether this interface could be grown. Other faces, endings or oxygen contents can give very different values."], "caution": "Some of these results are doubtful; see the notes after them.", "substrate": {"formula": "LaAlO3", "space_group": "Pm-3m", "lattice_lengths_A": [3.775, 3.775, 3.775], "face": "(110)", "cells_in_the_ending": 1, "outer_planes_before_relaxing": "O, LaAlO at 1.3 Å, O₂ at 2.7 Å (the cut goes through a plane of O₂, and leaves it partly filled, with O)", "on_the_relaxed_bare_face": "each element's outermost atom lies at a depth of 0.0 Å for O, 0.9 Å for La and 1.1 Å for Al", "hse06_gap_eV": 4.87, "r2scan_rvv10_gap_without_spin_orbit_coupling_eV": 4.0, "spin_orbit_coupling_included": true, "bare_ionisation_energy_eV": 7.39, "bare_electron_affinity_eV": 2.53}, "film": {"formula": "Sr", "space_group": "P6_3/mmc", "lattice_lengths_A": [4.275, 4.275, 7.102], "face": "(0001)", "cells_in_the_ending": 1, "outer_planes_before_relaxing": "Sr, Sr at 3.6 Å", "note": "The lattice lengths are the unstrained crystal's, and the bare levels the strained film's.", "bare_work_function_eV": 2.76}, "fit": "5 cells of Sr(0001) on 4 of LaAlO₃(110), with [1-100] along [001], in 80.6 Å² and 160 atoms; the film is strained by +1.9% and −0.1% in the plane and −0.3% along its normal", "values": {"electron_barrier_eV": 0.48, "hole_barrier_eV": 4.39, "work_of_separation_J_per_m2": 1.14, "shortest_distance_across_A": 2.45, "interface_dipole_eV": -0.24}, "standard_errors": {}, "definitions": {"electron_barrier_eV": "The substrate's conduction edge less the Fermi level.", "hole_barrier_eV": "The Fermi level less the substrate's valence edge.", "work_of_separation_J_per_m2": "The energy to part the interface into two relaxed slabs, with the film still strained.", "shortest_distance_across_A": "The shortest distance between an atom of the substrate and one of the film.", "interface_dipole_eV": "How far joining raises the film's levels against the substrate's, from where a common vacuum level puts them."}, "search": ["the learned potential PET-MAD, with D3's dispersion, relaxed 32 placings, and has a work of separation of 1.29 J/m² for this one", "LaAlO₃ ends, before relaxing and in one cell of its face, in O, LaAlO at 1.3 Å, O₂ at 2.7 Å (the cut goes through a plane of O₂, and leaves it partly filled, with O)", "Sr ends, before relaxing and in one cell of its face, in Sr, Sr at 3.6 Å"], "other_endings": [], "bonding": "shortest distance across 2.45 Å (Sr–O, the film's atom first); contacts within 1.17 times their covalent radii and 0.7 Å of both atoms' shortest: Sr–O 16.1 per nm² at 2.45–2.83 Å, Sr–Al 5.0 per nm² at 3.19–3.24 Å", "structure": {"cell_A": [[-7.55, 0.0, 0.0], [-3.775, -10.677, 0.0], [0.0, 0.0, 44.8]], "symbols": "O La Al O O O La Al O O O La Al O O O La Al O O O La Al O O O La Al O O O La Al O O O La Al O O O La Al O O O La Al O O O La Al O O O La Al O O O La Al O O O La Al O O O La Al O O O La Al O O O La Al O O O La Al O O O La Al O O O La Al O O O La Al O O O La Al O O O La Al O O O La Al O O O La Al O O O La Al O O O La Al O O O La Al O O Sr Sr Sr Sr Sr Sr Sr Sr Sr Sr Sr Sr Sr Sr Sr Sr Sr Sr Sr Sr", "substrate_atoms": 140, "positions_from_the_learned_potential_A": [[-5.66, -1.01, 7.2], [-7.55, -0.06, 8.17], [-5.66, -2.51, 8.28], [-7.55, -2.81, 8.1], [-5.66, -4.06, 9.41], [-5.66, -1.44, 9.73], [-7.55, -2.69, 10.91], [-9.44, -10.67, 10.89], [-3.77, -10.66, 10.89], [-5.66, -1.27, 12.29], [-5.66, -3.96, 12.18], [-7.55, -5.34, 13.56], [-5.66, -2.67, 13.56], [-7.55, -2.67, 13.56], [-5.66, -4.0, 14.9], [-5.66, -1.33, 14.9], [-7.55, -2.67, 16.23], [-5.66, -5.34, 16.23], [-7.55, -5.34, 16.23], [-5.66, -1.33, 17.57], [-5.66, -4.0, 17.57], [-7.55, -5.34, 18.9], [-5.66, -2.67, 18.9], [-7.55, -2.67, 18.9], [-5.66, -3.97, 20.3], [-5.66, -1.34, 20.28], [-7.55, -2.67, 21.52], [-5.66, -5.35, 21.56], [-7.55, -5.33, 21.6], [-5.66, -1.34, 22.95], [-5.66, -4.08, 23.04], [-7.58, -5.44, 24.15], [-5.66, -2.64, 24.22], [-7.54, -2.79, 24.31], [-5.66, -1.48, 25.7], [-1.89, -1.01, 7.2], [-3.77, -0.06, 8.17], [-1.89, -2.51, 8.28], [-3.77, -2.81, 8.1], [-1.89, -4.06, 9.41], [-1.89, -1.44, 9.73], [-3.78, -2.69, 10.91], [-5.66, -10.67, 10.89], [-7.55, -10.66, 10.89], [-1.89, -1.27, 12.29], [-1.89, -3.96, 12.18], [-3.77, -5.34, 13.56], [-1.89, -2.67, 13.56], [-3.77, -2.67, 13.56], [-1.89, -4.0, 14.9], [-1.89, -1.33, 14.9], [-3.77, -2.67, 16.23], [-1.89, -5.34, 16.23], [-3.77, -5.34, 16.23], [-1.89, -1.33, 17.57], [-1.89, -4.0, 17.57], [-3.77, -5.34, 18.9], [-1.89, -2.67, 18.9], [-3.77, -2.67, 18.9], [-1.88, -3.97, 20.3], [-1.89, -1.32, 20.24], [-3.78, -2.67, 21.51], [-9.44, -5.35, 21.57], [-3.77, -5.32, 21.59], [-1.89, -1.4, 22.84], [-1.89, -4.08, 23.03], [-3.74, -5.44, 24.14], [-1.88, -2.62, 24.17], [-3.78, -2.79, 24.3], [-1.89, -1.41, 25.53], [-5.66, -6.35, 7.2], [-7.55, -5.4, 8.17], [-5.66, -7.85, 8.28], [-7.55, -8.15, 8.1], [-5.66, -9.4, 9.41], [-5.66, -6.78, 9.73], [-7.55, -8.03, 10.91], [-5.66, -5.33, 10.89], [-7.55, -5.32, 10.89], [-5.66, -6.61, 12.29], [-5.66, -9.3, 12.18], [-3.77, 0.0, 13.56], [-5.66, -8.01, 13.56], [-7.55, -8.01, 13.56], [-5.66, -9.34, 14.9], [-5.66, -6.67, 14.9], [-7.55, -8.01, 16.23], [-1.89, 0.0, 16.23], [-3.77, 0.0, 16.23], [-5.66, -6.67, 17.57], [-5.66, -9.34, 17.57], [-3.77, 0.0, 18.9], [-5.66, -8.01, 18.9], [-7.55, -8.01, 18.9], [-5.66, -9.31, 20.32], [-5.66, -6.65, 20.23], [-7.59, -8.02, 21.55], [-1.89, -0.0, 21.59], [-7.55, -10.67, 21.63], [-5.66, -6.72, 22.83], [-5.65, -9.46, 23.12], [-3.78, -0.04, 24.24], [-5.66, -7.92, 24.19], [-7.52, -8.09, 24.26], [-5.68, -6.67, 25.53], [-9.44, -6.35, 7.2], [-3.77, -5.4, 8.17], [-9.44, -7.85, 8.28], [-3.77, -8.15, 8.1], [-9.44, -9.4, 9.41], [-9.44, -6.78, 9.73], [-3.78, -8.03, 10.91], [-1.89, -5.33, 10.89], [-3.77, -5.32, 10.89], [-9.44, -6.61, 12.29], [-9.44, -9.3, 12.18], [0.0, 0.0, 13.56], [-9.44, -8.01, 13.56], [-3.77, -8.01, 13.56], [-9.44, -9.34, 14.9], [-9.44, -6.67, 14.9], [-3.77, -8.01, 16.23], [-5.66, 0.0, 16.23], [0.0, 0.0, 16.23], [-9.44, -6.67, 17.57], [-9.44, -9.34, 17.57], [0.0, 0.0, 18.9], [-9.44, -8.01, 18.9], [-3.77, -8.01, 18.9], [-9.44, -9.32, 20.29], [-9.44, -6.67, 20.24], [-3.74, -8.02, 21.55], [-9.44, -10.67, 21.6], [-11.32, -10.68, 21.62], [-9.44, -6.73, 22.87], [-9.45, -9.4, 23.02], [-7.54, -0.04, 24.24], [-9.43, -8.06, 24.39], [-3.8, -8.08, 24.3], [-9.42, -6.56, 25.5], [-5.62, -2.13, 37.6], [-4.32, -4.27, 34.16], [-5.66, -2.17, 30.78], [-3.68, -2.65, 26.88], [-1.84, -4.26, 37.6], [-8.1, -6.41, 34.16], [-1.88, -4.36, 30.43], [-7.55, -7.23, 27.05], [-9.39, -8.53, 37.6], [-4.32, -0.0, 34.16], [-9.42, -8.49, 30.89], [-9.44, -10.49, 27.52], [-5.62, -6.4, 37.6], [-4.32, -8.54, 34.16], [-5.65, -6.39, 30.78], [-3.77, -7.25, 27.01], [-5.62, -10.67, 37.6], [-8.1, -2.14, 34.16], [-5.65, -10.52, 29.91], [-7.64, -2.66, 26.88]], "relaxed_positions_A": [[-5.66, -1.01, 7.2], [-7.55, -0.06, 8.17], [-5.66, -2.51, 8.28], [-7.55, -2.81, 8.1], [-5.66, -4.06, 9.41], [-5.66, -1.44, 9.73], [-7.55, -2.69, 10.91], [-9.44, -10.67, 10.89], [-3.77, -10.66, 10.89], [-5.66, -1.27, 12.29], [-5.66, -3.96, 12.18], [-7.55, -5.34, 13.56], [-5.66, -2.67, 13.56], [-7.55, -2.67, 13.56], [-5.66, -4.0, 14.9], [-5.66, -1.33, 14.9], [-7.55, -2.67, 16.23], [-5.66, -5.34, 16.23], [-7.55, -5.34, 16.23], [-5.66, -1.33, 17.57], [-5.66, -4.0, 17.57], [-7.55, -5.34, 18.9], [-5.66, -2.67, 18.9], [-7.55, -2.67, 18.9], [-5.66, -3.99, 20.25], [-5.66, -1.32, 20.24], [-7.54, -2.68, 21.58], [-5.66, -5.34, 21.55], [-7.55, -5.33, 21.57], [-5.66, -1.34, 22.92], [-5.66, -4.04, 22.93], [-7.57, -5.32, 24.21], [-5.66, -2.65, 24.27], [-7.54, -2.69, 24.21], [-5.66, -1.33, 25.66], [-1.89, -1.01, 7.2], [-3.77, -0.06, 8.17], [-1.89, -2.51, 8.28], [-3.77, -2.81, 8.1], [-1.89, -4.06, 9.41], [-1.89, -1.44, 9.73], [-3.78, -2.69, 10.91], [-5.66, -10.67, 10.89], [-7.55, -10.66, 10.89], [-1.89, -1.27, 12.29], [-1.89, -3.96, 12.18], [-3.77, -5.34, 13.56], [-1.89, -2.67, 13.56], [-3.77, -2.67, 13.56], [-1.89, -4.0, 14.9], [-1.89, -1.33, 14.9], [-3.77, -2.67, 16.23], [-1.89, -5.34, 16.23], [-3.77, -5.34, 16.23], [-1.89, -1.33, 17.57], [-1.89, -4.0, 17.57], [-3.77, -5.34, 18.9], [-1.89, -2.67, 18.9], [-3.77, -2.67, 18.9], [-1.89, -3.98, 20.27], [-1.89, -1.29, 20.19], [-3.78, -2.68, 21.58], [-9.44, -5.35, 21.56], [-3.77, -5.33, 21.57], [-1.88, -1.42, 22.8], [-1.89, -4.06, 22.97], [-3.75, -5.32, 24.2], [-1.89, -2.62, 24.21], [-3.78, -2.69, 24.21], [-1.89, -1.28, 25.49], [-5.66, -6.35, 7.2], [-7.55, -5.4, 8.17], [-5.66, -7.85, 8.28], [-7.55, -8.15, 8.1], [-5.66, -9.4, 9.41], [-5.66, -6.78, 9.73], [-7.55, -8.03, 10.91], [-5.66, -5.33, 10.89], [-7.55, -5.32, 10.89], [-5.66, -6.61, 12.29], [-5.66, -9.3, 12.18], [-3.77, 0.0, 13.56], [-5.66, -8.01, 13.56], [-7.55, -8.01, 13.56], [-5.66, -9.34, 14.9], [-5.66, -6.67, 14.9], [-7.55, -8.01, 16.23], [-1.89, 0.0, 16.23], [-3.77, 0.0, 16.23], [-5.66, -6.67, 17.57], [-5.66, -9.34, 17.57], [-3.77, 0.0, 18.9], [-5.66, -8.01, 18.9], [-7.55, -8.01, 18.9], [-5.66, -9.3, 20.31], [-5.66, -6.63, 20.19], [-7.57, -8.02, 21.58], [-1.89, -0.02, 21.59], [-7.55, -10.66, 21.6], [-5.66, -6.73, 22.79], [-5.66, -9.45, 23.1], [-3.8, -0.03, 24.27], [-5.66, -7.9, 24.16], [-7.52, -8.07, 24.25], [-5.66, -6.69, 25.51], [-9.44, -6.35, 7.2], [-3.77, -5.4, 8.17], [-9.44, -7.85, 8.28], [-3.77, -8.15, 8.1], [-9.44, -9.4, 9.41], [-9.44, -6.78, 9.73], [-3.78, -8.03, 10.91], [-1.89, -5.33, 10.89], [-3.77, -5.32, 10.89], [-9.44, -6.61, 12.29], [-9.44, -9.3, 12.18], [0.0, 0.0, 13.56], [-9.44, -8.01, 13.56], [-3.77, -8.01, 13.56], [-9.44, -9.34, 14.9], [-9.44, -6.67, 14.9], [-3.77, -8.01, 16.23], [-5.66, 0.0, 16.23], [0.0, 0.0, 16.23], [-9.44, -6.67, 17.57], [-9.44, -9.34, 17.57], [0.0, 0.0, 18.9], [-9.44, -8.01, 18.9], [-3.77, -8.01, 18.9], [-9.44, -9.33, 20.26], [-9.44, -6.65, 20.21], [-3.75, -8.02, 21.58], [-9.44, -10.68, 21.59], [-11.33, -10.66, 21.59], [-9.43, -6.75, 22.83], [-9.44, -9.37, 22.96], [-7.53, -0.03, 24.27], [-9.44, -7.99, 24.28], [-3.8, -8.06, 24.24], [-9.44, -6.57, 25.46], [-5.68, -2.11, 37.67], [-4.38, -4.25, 34.24], [-5.64, -2.16, 30.84], [-3.69, -2.68, 26.84], [-1.9, -4.24, 37.67], [-8.16, -6.39, 34.24], [-1.86, -4.29, 30.51], [-7.56, -7.25, 26.95], [-9.45, -8.51, 37.67], [-4.38, 0.02, 34.24], [-9.42, -8.44, 30.93], [-9.44, -10.5, 27.62], [-5.68, -6.38, 37.67], [-4.38, -8.52, 34.24], [-5.64, -6.35, 30.71], [-3.76, -7.24, 26.95], [-5.68, -10.65, 37.67], [-8.16, -2.12, 34.24], [-5.64, -10.58, 29.99], [-7.64, -2.68, 26.84]], "largest_force_eV_per_A": 0.07}, "notes_on_the_results": {"warnings": ["LaAlO₃'s bare levels, and so the dipole, are those of its partly filled plane, and may be far from a real surface's. So may the line-up, where the crystals hardly bond.", "The joined cell has rearranged, moving an atom of Sr in Sr by 1.8 Å, and another search could end elsewhere.", "Alone, the slab of Sr has rearranged, moving an atom of Sr by 2.4 Å. Its bare levels are that slab's, and the work is measured against it."]}, "run_times": ["structure search with the learned potential PET-MAD and D3 (160 atoms): 333 s on 16 vCPUs (AMD EPYC).", "r²SCAN+rVV10 potentials and edges of a bulk crystal in our DFT code (5 atoms): 4 s on 16 vCPUs (AMD EPYC).", "HSE06 band edges of a bulk crystal in our DFT code (5 atoms): 5 s on 16 vCPUs (AMD EPYC).", "r²SCAN+rVV10 relaxation of a slab in our DFT code, 2 runs (140 to 160 atoms): 117 to 442 s each on 16 vCPUs (AMD EPYC, Intel Xeon).", "r²SCAN+rVV10 single point of a slab in our DFT code (160 atoms): 432 s on 60 vCPUs (Intel Xeon).", "r²SCAN+rVV10 single point of a slab in our DFT code (140 atoms): 216 s on 16 vCPUs (Intel Xeon).", "r²SCAN+rVV10 relaxation of a slab in our DFT code (20 atoms): 31 s on 16 vCPUs (AMD EPYC).", "r²SCAN+rVV10 single point of a slab in our DFT code (20 atoms): 107 s on 16 vCPUs (Intel Xeon)."]}